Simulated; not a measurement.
{"series": "N₂ molecules in amorphous Ga–Zn oxide (Ga:Zn = 1:1)", "what_changes": "the site", "about": "These values are gathered from the members' own records, and the series may have further members that aren't given here. A pair of members is compared in the methods that have both. The methods disagree on it if two put it in opposite orders, each by more than any stated margin, and it's otherwise too close to tell if one is within that margin. Signs are counted likewise. A percentage is null where the mean size is within the margin. Agreement between methods doesn't show that they're right.", "quantities": [{"quantity": "the barrier of the lowest hop found at charge 0 (N₂ moves to another place), in eV", "methods_and_checks": ["Plane-wave PAW DFT in our DFT code, in periodic amorphous cells of about 72 metal atoms that a learned potential quenched and r²SCAN relaxed. r²SCAN found the structures, and the hybrids are single points there. DD-PBE0 has 1/ε∞ of exact exchange, and HISS is a double range-separated hybrid. Each site is an O that was chosen beside its cell's widest void. \"HSE06, relaxed\" is no single point, but has each structure converged again in HSE06. At each charge DFT relaxed starting structures about the site. Where a first round of those gave a form of the wanted sort, with an even number of electrons, a learned potential proposed more. The lowest form of that sort was taken, which needn't be the lowest in the cell. Where hops were searched, it then settled, step by step, into any lower minimum that it reaches with its charge kept, either over less than 0.2 eV or, if that minimum is no hop away, by a way no higher than its lowest hop. The film wasn't annealed about it. Only whole, neutral N₂ was searched. The first starts lay within about 3.5 Å of the chosen O, and were followed wherever they relaxed to. No dispersion correction was added, which would lower a molecule's energy in the film. Its turning and rattling are treated as harmonic vibrations, which is crude in a wide void. A hop moves the defect by over 1.5 Å, or changes which anions are bonded to each other. It keeps its charge all the way, and in r²SCAN has a barrier back of at least 0.15 eV. Ways on which the charge leaves for a band weren't aimed at, and don't count. A hop may only cross the void that it's in, and leaving that can take several times as much, so the lowest doesn't show how mobile it is. It starts beside its cell's widest void, so the barriers to leaving that are probably higher than those between narrower places. A hop's barrier is r²SCAN's highest saddle over the start, with no zero-point energy or correction for images. Where it has several, those within 0.1 eV of that one were tested too, and some lower ones, as where its prefactor is large. Its rate adds the waiting time over any of them that lengthens the wait by a quarter or more in some method. An untested one may still be the slowest. A rate is along that one way, and counts no time in any minimum but the start. A hop's end may fall further. A single hop may be undone, so these aren't the activation energies of diffusion. A hop is a site's lowest of its sort in r²SCAN, even where the defect would sooner ionise. A site has no value where none of that sort was converged, and may have none where its search suggests a lower one, so those that have one needn't be typical. Nor has it one in a method in which the hop is shallow, with a filled level at its start or a counted saddle over the conduction edge or within 0.3 eV of it. Of a site's hops that end with the same sort of bonds among anions, only the lowest counts, and none does where a lower way was left unjoined. At 14 sites of seven such defects in two compositions, r²SCAN's search was repeated with about twice the starts and paths. Two, of F and Cl in an O's place, found lower starts and hadn't ended. Of the others' 14 lowest barriers, eight stayed within 0.05 eV, and six fell, by 3 to 23%, so a lower hop is often missed. Converged again in cells four times as large, in r²SCAN at the lower cutoff, 13 barriers moved by 0.06 eV (root mean square; 4% of their mean), and one of them by about 20%. Another, which moves 26 atoms, didn't converge there. At the same structures, 94 r²SCAN barriers, none of them O₂'s, differed in VASP by 0.05 eV (root mean square; 4% of their mean), and the oxide ion's by 9%. Against the RPA at the same structures, 131 barriers of F, Cl, N₂ and the oxide ion differed by 8% in r²SCAN, 4% in HSE06, 5% in DD-PBE0 and 14% in HISS (root mean squares, over their mean of 1.3 eV). These defects' prefactors weren't tested, and nor was the harmonic approximation. We know of no measured barrier or rate that is surely this defect's, so these values are unchecked."], "members": [{"member": "cell 1, site 121", "r²SCAN": 1.71, "HSE06": 1.69, "DD-PBE0": 1.7, "HISS": 1.8, "HSE06, relaxed": 1.69}, {"member": "cell 2, site 75", "r²SCAN": 0.73, "HSE06": 0.74, "DD-PBE0": 0.73, "HISS": 0.72, "HSE06, relaxed": 0.74}, {"member": "cell 3, site 139", "r²SCAN": 1.56, "HSE06": 1.68, "DD-PBE0": 1.68, "HISS": 1.74, "HSE06, relaxed": 1.68}, {"member": "cell 4, site 159", "r²SCAN": 0.77, "HSE06": 0.71, "DD-PBE0": 0.63, "HISS": 0.51, "HSE06, relaxed": 0.72}, {"member": "cell 5, site 101", "r²SCAN": 1.9, "HSE06": 1.97, "DD-PBE0": 1.98, "HISS": 2.12, "HSE06, relaxed": 1.97}, {"member": "cell 6, site 73", "r²SCAN": 1.22, "HSE06": 1.33, "DD-PBE0": 1.36, "HISS": 1.43, "HSE06, relaxed": 1.32}, {"member": "cell 7, site 116", "r²SCAN": 1.65, "HSE06": 1.72, "DD-PBE0": 1.8, "HISS": 1.94, "HSE06, relaxed": 1.72}, {"member": "cell 8, site 145", "r²SCAN": 1.04, "HSE06": 1.05, "DD-PBE0": 1.01, "HISS": 1.02}], "agreement": {"margin": 0.05, "all methods": {"on_each_member's_sign": {"agree": 8, "disagree": 0}, "on_each_pair's_order": {"agree": 24, "disagree": 1, "too_close_to_tell": 3}}, "HSE06 against r²SCAN": {"on_each_member's_sign": {"agree": 8, "disagree": 0}, "on_each_pair's_order": {"agree": 24, "disagree": 0, "too_close_to_tell": 4}, "mean_difference": 0.0388, "mean_absolute_difference_as_percent_of_the_mean_size": 4.4, "mean_absolute_difference_in_changes_between_members_as_percent_of_their_mean_size": 14.3}, "DD-PBE0 against r²SCAN": {"on_each_member's_sign": {"agree": 8, "disagree": 0}, "on_each_pair's_order": {"agree": 25, "disagree": 1, "too_close_to_tell": 2}, "mean_difference": 0.0388, "mean_absolute_difference_as_percent_of_the_mean_size": 6.3, "mean_absolute_difference_in_changes_between_members_as_percent_of_their_mean_size": 22.2}, "HISS against r²SCAN": {"on_each_member's_sign": {"agree": 8, "disagree": 0}, "on_each_pair's_order": {"agree": 26, "disagree": 1, "too_close_to_tell": 1}, "mean_difference": 0.0875, "mean_absolute_difference_as_percent_of_the_mean_size": 12.1, "mean_absolute_difference_in_changes_between_members_as_percent_of_their_mean_size": 38.5}, "HSE06, relaxed against r²SCAN": {"on_each_member's_sign": {"agree": 7, "disagree": 0}, "on_each_pair's_order": {"agree": 17, "disagree": 0, "too_close_to_tell": 4}, "mean_difference": 0.0429, "mean_absolute_difference_as_percent_of_the_mean_size": 4.6, "mean_absolute_difference_in_changes_between_members_as_percent_of_their_mean_size": 13.9}}}, {"quantity": "the formation energy at charge 0, in eV", "methods_and_checks": ["Plane-wave PAW DFT in our DFT code, in periodic amorphous cells of about 72 metal atoms that a learned potential quenched and r²SCAN relaxed. r²SCAN found the structures, and the hybrids are single points there. DD-PBE0 has 1/ε∞ of exact exchange, and HISS is a double range-separated hybrid. Each site is an O that was chosen beside its cell's widest void. \"HSE06, relaxed\" is no single point, but has each structure converged again in HSE06. At each charge DFT relaxed starting structures about the site. Where a first round of those gave a form of the wanted sort, with an even number of electrons, a learned potential proposed more. The lowest form of that sort was taken, which needn't be the lowest in the cell. Where hops were searched, it then settled, step by step, into any lower minimum that it reaches with its charge kept, either over less than 0.2 eV or, if that minimum is no hop away, by a way no higher than its lowest hop. The film wasn't annealed about it. Only whole, neutral N₂ was searched. The first starts lay within about 3.5 Å of the chosen O, and were followed wherever they relaxed to. No dispersion correction was added, which would lower a molecule's energy in the film. Its turning and rattling are treated as harmonic vibrations, which is crude in a wide void. A formation energy counts from the free molecule at rest. A site that has no such form, as one that traps nothing, has no value. At 30 sites of ten such defects in three compositions, r²SCAN's search was repeated with up to twice the starts and other random shakes. Of their 55 forms, 51 kept their energy within 0.05 eV. The other four differed by 0.3 to 0.5 eV (20 to 35% of r²SCAN's mean gap), two each way, so a search can miss a lower form. In cells four times as large, relaxed again in r²SCAN at the lower cutoff and with no new search, 55 formation energies moved by 0.13 eV, and 39 levels by 0.12 (root mean squares; both about 9% of that gap). Those of charged added O, of two holes and of two trapped electrons moved by up to 0.5. At the same structures, 16 r²SCAN levels differed in VASP by 0.04 eV, and 47 formation energies by 0.08 (root mean squares; 3 and 6% of that gap). No energy or level of this defect in an amorphous film was compared with a measurement, so those and their trends with composition are unchecked."], "members": [{"member": "cell 1, site 121", "r²SCAN": 1.03, "HSE06": 1.44, "DD-PBE0": 1.38, "HISS": 1.28, "HSE06, relaxed": 1.44}, {"member": "cell 2, site 75", "r²SCAN": 0.53, "HSE06": 0.96, "DD-PBE0": 0.91, "HISS": 0.86, "HSE06, relaxed": 0.95}, {"member": "cell 3, site 139", "r²SCAN": 0.59, "HSE06": 0.95, "DD-PBE0": 0.91, "HISS": 0.84, "HSE06, relaxed": 0.95}, {"member": "cell 4, site 159", "r²SCAN": 0.77, "HSE06": 1.17, "DD-PBE0": 1.12, "HISS": 1.02, "HSE06, relaxed": 1.17}, {"member": "cell 5, site 101", "r²SCAN": 0.68, "HSE06": 1.04, "DD-PBE0": 0.99, "HISS": 0.9, "HSE06, relaxed": 1.04}, {"member": "cell 6, site 73", "r²SCAN": 1.35, "HSE06": 1.76, "DD-PBE0": 1.7, "HISS": 1.64, "HSE06, relaxed": 1.75}, {"member": "cell 7, site 116", "r²SCAN": 0.58, "HSE06": 0.96, "DD-PBE0": 0.9, "HISS": 0.79, "HSE06, relaxed": 0.95}, {"member": "cell 8, site 145", "r²SCAN": 1.08, "HSE06": 1.46, "DD-PBE0": 1.39, "HISS": 1.3, "HSE06, relaxed": 1.45}], "agreement": {"margin": 0.05, "all methods": {"on_each_member's_sign": {"agree": 8, "disagree": 0}, "on_each_pair's_order": {"agree": 23, "disagree": 0, "too_close_to_tell": 5}}, "HSE06 against r²SCAN": {"on_each_member's_sign": {"agree": 8, "disagree": 0}, "on_each_pair's_order": {"agree": 24, "disagree": 0, "too_close_to_tell": 4}, "mean_difference": 0.391, "mean_absolute_difference_as_percent_of_the_mean_size": 47.4, "mean_absolute_difference_in_changes_between_members_as_percent_of_their_mean_size": 8.8}, "DD-PBE0 against r²SCAN": {"on_each_member's_sign": {"agree": 8, "disagree": 0}, "on_each_pair's_order": {"agree": 24, "disagree": 0, "too_close_to_tell": 4}, "mean_difference": 0.336, "mean_absolute_difference_as_percent_of_the_mean_size": 40.7, "mean_absolute_difference_in_changes_between_members_as_percent_of_their_mean_size": 8.4}, "HISS against r²SCAN": {"on_each_member's_sign": {"agree": 8, "disagree": 0}, "on_each_pair's_order": {"agree": 23, "disagree": 0, "too_close_to_tell": 5}, "mean_difference": 0.252, "mean_absolute_difference_as_percent_of_the_mean_size": 30.6, "mean_absolute_difference_in_changes_between_members_as_percent_of_their_mean_size": 13.3}, "HSE06, relaxed against r²SCAN": {"on_each_member's_sign": {"agree": 8, "disagree": 0}, "on_each_pair's_order": {"agree": 24, "disagree": 0, "too_close_to_tell": 4}, "mean_difference": 0.386, "mean_absolute_difference_as_percent_of_the_mean_size": 46.7, "mean_absolute_difference_in_changes_between_members_as_percent_of_their_mean_size": 8.2}}}]}